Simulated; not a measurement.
{"material": "Pm-3m TaIr₃(110) on R-3m La₂GeI₂(0001)", "family": "metals on semiconductors and insulators", "design": {"substrate": "La2GeI2", "film": "TaIr3", "fit": 1}, "method": "One abrupt interface between two stoichiometric slabs in vacuum, at 0 K, with the film strained to the substrate. Indices are on the axes of each space group's standard setting. Each crystal was relaxed beforehand in r²SCAN+rVV10 in VASP. The learned potential PET-MAD ranked its faces and endings, and with D3 chose the arrangement, and but for magnetic metals and some other magnets set the film's thinning and inner displacements and each slab's far face, which DFT holds as they are. r²SCAN+rVV10 in our DFT code (PAW, 480 eV, dipole correction) relaxed up to 6 Å on each side of the interface, and the same atoms of each slab alone, for up to three pairs of endings. The values are those of the pair with the highest work of separation less the cost of its two cuts, which is the potential's less what the bare slabs gain in DFT. Band edges are those of the unstrained bulk crystals in HSE06, plus any spin–orbit shift from r²SCAN in VASP, lined up by the atoms' potentials in each slab's middle, and followed to the interface along any field there.", "check_against_measurements": {"summary": "The barriers were compared with published measurements on 249 pairs, whatever face was measured and with a pair's two barriers related by its measured gap, and were 0.45 eV off for electrons and 0.53 for holes (root mean square), with the largest misses on wide gaps. Their differences between two substrates under one metal beat predicting none, though for electrons only narrowly without the gaps of over 5 eV, but those between two metals on one substrate didn't: they were 0.44 eV off against 0.38, though 70% of those measured at 0.2 eV or more had the right sign. The works were compared with those of 62 pairs, mostly from liquid drops on ceramics or glass and then raised by 28% (the median by which the solid metals' calculated surface energies exceed their liquids' measured surface tensions), and were 0.76 J/m² too high on average, most of all on nitrides, SiC and diamond, and their differences were worse than predicting none (1.04 against 0.54 J/m²). The dipole is unchecked. Where two metals' barriers were calculated to differ by 0.65 eV or more, the measured difference was typically a third of that, so a ranking of metals is the calculation's, and may not hold in real contacts. The 25 electron barriers that were calculated at 0.6 eV or less, with 1.5 eV or more for holes, were 0.5 eV too low on average. About a fifth of the library was added after this comparison: most of its magnets, ordered alloys and semimetals, every crystal of over 24 atoms, and those with Pr, Nd or a noble gas. Eleven electron barriers with those metals, seven of them Cr's, were then 0.77 eV off, or 0.43 without Cr on BN, which was 2.2 eV too low. Three more were stopped unfinished.", "properties": {"electron barrier": {"bar": "missed, with an error in a change of substrate of 0.63 eV, against a bar of 0.40 and 1.31 for predicting no change", "least_change_taken_as_resolved": "0.65 eV"}, "hole barrier": {"bar": "missed, with an error in a change of substrate of 0.80 eV, against a bar of 0.40 and 1.71 for predicting no change", "least_change_taken_as_resolved": "0.8 eV"}}, "failed": {"a barrier's change between two metals on one substrate": "an error of 0.44 eV, against a bar of 0.40 and 0.38 for predicting no change", "work of separation": "an error in a change of 1.04 J/m², against a bar of 0.45 and 0.54 for predicting no change"}}, "known_limit": "Against measurements of liquid metals on crystals with a gap, this method's works of separation did worse than predicting no change. They are those of ideal, clean faces, and can be many times the measured ones, above all on diamond, SiC and nitrides. Our DFT code often warns that a k-mesh, which is shifted off Γ, lacks the crystal's symmetry. For 107 bulk crystals with that warning, the HSE06 gaps were within 0.1 eV of VASP's. Its effect on the slabs is untested.", "warnings": ["Nothing tests how far the two crystals would react in time, or whether this interface could be grown. Other faces, endings or oxygen contents can give very different values."], "caution": "Some of these results are doubtful; see the notes after them.", "substrate": {"formula": "La2GeI2", "space_group": "R-3m", "lattice_lengths_A": [4.477, 4.477, 32.445], "face": "(0001)", "cells_in_the_ending": 1, "outer_planes_before_relaxing": "I, La at 2.1 Å", "on_the_relaxed_bare_face": "each element's outermost atom lies at a depth of 0.0 Å for I, 2.1 Å for La and 3.8 Å for Ge", "hse06_gap_eV": 0.64, "r2scan_rvv10_gap_without_spin_orbit_coupling_eV": 0.61, "spin_orbit_coupling_included": true, "bare_ionisation_energy_eV": 5.1, "bare_electron_affinity_eV": 4.47}, "film": {"formula": "TaIr3", "space_group": "Pm-3m", "lattice_lengths_A": [3.886, 3.886, 3.886], "face": "(110)", "cells_in_the_ending": 1, "outer_planes_before_relaxing": "Ir₂, TaIr at 1.4 Å, Ir₂ at 2.7 Å", "on_the_relaxed_bare_face": "each element's outermost atom lies at a depth of 0.0 Å for Ir and 1.2 Å for Ta", "note": "The lattice lengths are the unstrained crystal's, and the bare levels the strained film's.", "bare_work_function_eV": 4.54}, "fit": "4 cells of TaIr₃(110) on 5 of La₂GeI₂(0001), with [001] along [10-10], in 86.8 Å² and 155 atoms; the film is strained by +1.8% and −0.2% in the plane and −0.1% along its normal", "values": {"electron_barrier_eV": -0.03, "hole_barrier_eV": 0.67, "work_of_separation_J_per_m2": 0.94, "shortest_distance_across_A": 2.65, "interface_dipole_eV": 0.1}, "standard_errors": {"electron_barrier_eV": 0.2, "hole_barrier_eV": 0.2, "interface_dipole_eV": 0.2}, "definitions": {"electron_barrier_eV": "The substrate's conduction edge less the Fermi level.", "hole_barrier_eV": "The Fermi level less the substrate's valence edge.", "work_of_separation_J_per_m2": "The energy to part the interface into two relaxed slabs, with the film still strained.", "shortest_distance_across_A": "The shortest distance between an atom of the substrate and one of the film.", "interface_dipole_eV": "How far joining raises the film's levels against the substrate's, from where a common vacuum level puts them.", "standard_errors": "Rough allowances for tied endings, a field in a slab, charge in r²SCAN's bands or a semimetal's gap on the k-mesh. They aren't statistical, and leave out the method's own error."}, "search": ["the learned potential PET-MAD, with D3's dispersion, relaxed 32 placings of 2 pairs of endings, and has a work of separation of 0.94 J/m² for this one", "La₂GeI₂ ends, before relaxing and in one cell of its face, in I, La at 2.1 Å", "TaIr₃ ends, before relaxing and in one cell of its face, in Ir₂, TaIr at 1.4 Å, Ir₂ at 2.7 Å"], "other_endings": ["in the same DFT with TaIr₃ ending in TaIr, Ir₂ at 1.4 Å, TaIr at 2.7 Å, which ranks 0.28 J/m² behind: electron barrier −0.06 eV, hole barrier 0.70 eV, dipole −0.36 eV and work of separation 0.65 J/m², with a bare work function of 4.05 eV for TaIr₃ and Ir–I nearest across (its joined cell's furthest atom, of Ir, moved 0.19 Å; less sure, for charge in r²SCAN's own bands and a negative barrier)"], "bonding": "shortest distance across 2.65 Å (Ir–I, the film's atom first); contacts within 1.17 times their covalent radii and 0.7 Å of both atoms' shortest: Ir–I 9.2 per nm² at 2.65–3.27 Å", "structure": {"cell_A": [[0.0, 7.755, 0.0], [-11.193, -3.877, 0.0], [0.0, 0.0, 57.6]], "symbols": "I La Ge La I I La Ge La I I La Ge La I I La Ge La I I La Ge La I I La Ge La I I La Ge La I I La Ge La I I La Ge La I I La Ge La I I La Ge La I I La Ge La I I La Ge La I I La Ge La I I La Ge La I Ta Ir Ir Ir Ta Ir Ir Ir Ta Ir Ir Ir Ta Ir Ir Ir Ta Ir Ir Ir Ta Ir Ir Ir Ta Ir Ir Ir Ta Ir Ir Ir Ta Ir Ir Ir Ta Ir Ir Ir Ta Ir Ir Ir Ta Ir Ir Ir Ta Ir Ir Ir Ta Ir Ir Ir Ta Ir Ir Ir Ta Ir Ir Ir Ta Ir Ir Ir Ta Ir Ir Ir Ta Ir Ir Ir Ta Ir Ir Ir", "substrate_atoms": 75, "positions_from_the_learned_potential_A": [[-6.72, 3.88, 6.95], [-6.72, 1.29, 9.03], [-8.96, 2.59, 10.7], [-6.72, 3.88, 12.39], [-6.72, 1.29, 14.45], [-8.95, 2.58, 17.79], [-8.95, 0.0, 19.85], [-6.72, 1.29, 21.53], [-8.95, 2.58, 23.2], [-8.95, 0.0, 25.26], [-6.72, 1.29, 28.6], [-8.95, 2.58, 30.67], [-8.94, 0.01, 32.34], [-6.69, 1.29, 33.99], [-8.95, 2.61, 35.94], [-2.24, 3.88, 6.95], [-2.24, 1.29, 9.03], [-4.48, 2.59, 10.7], [-2.24, 3.88, 12.39], [-2.24, 1.29, 14.45], [-4.48, 2.58, 17.79], [-4.48, 0.0, 19.85], [-2.24, 1.29, 21.53], [-4.48, 2.58, 23.2], [-4.48, 0.0, 25.26], [-2.24, 1.29, 28.6], [-4.48, 2.58, 30.67], [-4.48, -0.02, 32.38], [-2.26, 1.29, 34.0], [-4.5, 2.58, 36.18], [-4.48, 0.01, 6.95], [-4.48, 5.17, 9.03], [-6.72, -1.29, 10.7], [-4.48, -0.0, 12.39], [-4.48, 5.17, 14.45], [-6.72, -1.29, 17.79], [-6.72, 3.88, 19.85], [-4.48, 5.17, 21.53], [-6.72, -1.29, 23.2], [-6.72, 3.88, 25.26], [-4.48, 5.17, 28.6], [-6.72, -1.29, 30.67], [-6.69, 3.88, 32.37], [-4.48, 5.19, 34.06], [-6.92, -1.29, 36.11], [-8.96, 0.01, 6.95], [-8.96, -2.58, 9.03], [-0.0, 2.59, 10.7], [-8.95, -0.0, 12.39], [-8.95, -2.58, 14.45], [-0.0, 2.58, 17.79], [-11.19, -3.88, 19.85], [-8.95, -2.58, 21.53], [-0.0, 2.58, 23.2], [-11.19, -3.88, 25.26], [-8.95, -2.58, 28.6], [-11.19, -1.29, 30.67], [-0.02, 0.01, 32.34], [-8.97, -2.59, 33.93], [-11.19, -1.27, 35.95], [-0.0, 0.01, 6.95], [-0.0, 5.17, 9.03], [-2.24, 6.47, 10.7], [-0.0, 7.75, 12.39], [-11.19, 1.29, 14.45], [-2.24, 6.46, 17.79], [-2.24, 3.88, 19.85], [-11.19, 1.29, 21.53], [-2.24, 6.46, 23.2], [-2.24, 3.88, 25.26], [-0.0, 5.17, 28.6], [-2.24, 6.46, 30.67], [-2.27, 3.88, 32.38], [-11.18, 1.29, 33.93], [-2.03, 6.45, 36.13], [-7.32, 4.14, 50.62], [-10.11, 4.14, 50.65], [-5.94, 2.21, 49.48], [-8.69, 2.2, 49.48], [-10.12, 4.14, 48.05], [-7.31, 4.15, 48.04], [-8.72, 2.21, 46.67], [-5.92, 2.21, 46.67], [-7.32, 4.14, 45.29], [-10.11, 4.15, 45.29], [-5.92, 2.21, 43.91], [-8.71, 2.21, 43.92], [-10.11, 4.15, 42.52], [-7.32, 4.15, 42.54], [-8.71, 2.2, 41.19], [-5.92, 2.21, 41.18], [-7.32, 4.14, 39.72], [-10.11, 4.15, 39.84], [-5.92, 2.21, 38.52], [-8.72, 2.21, 38.53], [-1.72, 4.14, 50.62], [-4.51, 4.14, 50.65], [-0.34, 2.21, 49.48], [-3.1, 2.2, 49.48], [-4.52, 4.14, 48.05], [-1.72, 4.15, 48.04], [-3.12, 2.21, 46.67], [-0.32, 2.21, 46.67], [-1.72, 4.14, 45.29], [-4.52, 4.15, 45.29], [-0.32, 2.21, 43.91], [-3.12, 2.21, 43.92], [-4.52, 4.14, 42.52], [-1.72, 4.15, 42.54], [-3.11, 2.2, 41.19], [-0.32, 2.21, 41.19], [-1.72, 4.14, 39.72], [-4.52, 4.16, 39.84], [-0.31, 2.21, 38.53], [-3.11, 2.21, 38.52], [-7.32, 0.27, 50.62], [-10.11, 0.27, 50.65], [-5.94, -1.67, 49.48], [-8.69, -1.67, 49.48], [-10.12, 0.27, 48.05], [-7.31, 0.27, 48.04], [-8.72, -1.67, 46.67], [-5.92, -1.67, 46.67], [-7.32, 0.27, 45.29], [-10.11, 0.27, 45.29], [-5.92, -1.67, 43.91], [-8.71, -1.67, 43.92], [-10.12, 0.27, 42.52], [-7.32, 0.27, 42.54], [-8.73, -1.67, 41.18], [-5.91, -1.67, 41.19], [-7.32, 0.27, 39.73], [-10.11, 0.28, 39.83], [-5.91, -1.67, 38.53], [-8.65, -1.67, 38.49], [-1.72, 0.27, 50.62], [-4.51, 0.27, 50.65], [-0.34, 6.08, 49.48], [-3.1, 6.08, 49.48], [-4.52, 0.27, 48.05], [-1.72, 0.27, 48.04], [-3.12, 6.08, 46.67], [-0.32, 6.08, 46.67], [-1.72, 0.27, 45.29], [-4.52, 0.27, 45.29], [-0.32, 6.08, 43.91], [-3.12, 6.08, 43.92], [-4.52, 0.27, 42.52], [-1.72, 0.27, 42.54], [-3.13, 6.08, 41.19], [-0.31, 6.08, 41.18], [-1.72, 0.27, 39.74], [-4.51, 0.26, 39.84], [-0.38, 6.09, 38.5], [-3.12, 6.09, 38.52]], "relaxed_positions_A": [[-6.72, 3.88, 6.95], [-6.72, 1.29, 9.03], [-8.96, 2.59, 10.7], [-6.72, 3.88, 12.39], [-6.72, 1.29, 14.45], [-8.95, 2.58, 17.79], [-8.95, 0.0, 19.85], [-6.72, 1.29, 21.53], [-8.95, 2.58, 23.2], [-8.95, 0.0, 25.26], [-6.72, 1.29, 28.6], [-8.95, 2.58, 30.67], [-8.95, -0.0, 32.35], [-6.7, 1.29, 33.98], [-8.97, 2.6, 35.98], [-2.24, 3.88, 6.95], [-2.24, 1.29, 9.03], [-4.48, 2.59, 10.7], [-2.24, 3.88, 12.39], [-2.24, 1.29, 14.45], [-4.48, 2.58, 17.79], [-4.48, 0.0, 19.85], [-2.24, 1.29, 21.53], [-4.48, 2.58, 23.2], [-4.48, 0.0, 25.26], [-2.24, 1.29, 28.6], [-4.48, 2.58, 30.67], [-4.48, -0.02, 32.36], [-2.26, 1.29, 33.99], [-4.5, 2.57, 36.19], [-4.48, 0.01, 6.95], [-4.48, 5.17, 9.03], [-6.72, -1.29, 10.7], [-4.48, 0.0, 12.39], [-4.48, 5.17, 14.45], [-6.72, -1.29, 17.79], [-6.72, 3.88, 19.85], [-4.48, 5.17, 21.53], [-6.72, -1.29, 23.2], [-6.72, 3.88, 25.26], [-4.48, 5.17, 28.6], [-6.72, -1.29, 30.67], [-6.71, 3.86, 32.34], [-4.47, 5.15, 33.98], [-6.72, -1.33, 36.03], [-8.96, 0.01, 6.95], [-8.96, -2.58, 9.03], [-0.0, 2.59, 10.7], [-8.95, 0.0, 12.39], [-8.95, -2.58, 14.45], [0.0, 2.58, 17.79], [-11.19, -3.88, 19.85], [-8.95, -2.58, 21.53], [0.0, 2.58, 23.2], [-11.19, -3.88, 25.26], [-8.95, -2.58, 28.6], [-11.19, -1.29, 30.67], [-0.01, -0.0, 32.35], [-8.95, -2.59, 33.95], [-11.18, -1.28, 35.99], [-0.0, 0.01, 6.95], [-0.0, 5.17, 9.03], [-2.24, 6.47, 10.7], [0.0, 7.75, 12.39], [-11.19, 1.29, 14.45], [-2.24, 6.46, 17.79], [-2.24, 3.88, 19.85], [-11.19, 1.29, 21.53], [-2.24, 6.46, 23.2], [-2.24, 3.88, 25.26], [0.0, 5.17, 28.6], [-2.24, 6.46, 30.67], [-2.25, 3.86, 32.34], [-11.2, 1.29, 33.95], [-2.22, 6.43, 36.05], [-7.32, 4.16, 50.67], [-10.11, 4.16, 50.71], [-5.94, 2.22, 49.54], [-8.69, 2.22, 49.54], [-10.12, 4.16, 48.11], [-7.31, 4.16, 48.1], [-8.72, 2.22, 46.73], [-5.92, 2.22, 46.73], [-7.32, 4.16, 45.35], [-10.12, 4.17, 45.35], [-5.92, 2.23, 43.97], [-8.72, 2.22, 43.98], [-10.12, 4.16, 42.58], [-7.32, 4.16, 42.61], [-8.71, 2.23, 41.26], [-5.92, 2.22, 41.25], [-7.32, 4.15, 39.81], [-10.12, 4.16, 39.9], [-5.93, 2.24, 38.59], [-8.71, 2.22, 38.6], [-1.72, 4.16, 50.67], [-4.51, 4.16, 50.71], [-0.34, 2.22, 49.54], [-3.1, 2.22, 49.54], [-4.52, 4.16, 48.11], [-1.72, 4.16, 48.1], [-3.12, 2.22, 46.73], [-0.32, 2.22, 46.73], [-1.72, 4.16, 45.35], [-4.52, 4.17, 45.35], [-0.32, 2.23, 43.97], [-3.12, 2.22, 43.98], [-4.52, 4.17, 42.58], [-1.72, 4.16, 42.61], [-3.12, 2.23, 41.26], [-0.32, 2.22, 41.26], [-1.72, 4.15, 39.81], [-4.52, 4.18, 39.91], [-0.32, 2.24, 38.6], [-3.1, 2.23, 38.59], [-7.32, 0.29, 50.67], [-10.11, 0.29, 50.71], [-5.94, -1.65, 49.54], [-8.69, -1.65, 49.54], [-10.12, 0.29, 48.11], [-7.31, 0.29, 48.1], [-8.72, -1.65, 46.73], [-5.92, -1.65, 46.73], [-7.32, 0.29, 45.35], [-10.12, 0.29, 45.35], [-5.92, -1.65, 43.97], [-8.72, -1.65, 43.98], [-10.11, 0.29, 42.58], [-7.32, 0.29, 42.61], [-8.72, -1.65, 41.26], [-5.92, -1.66, 41.26], [-7.31, 0.3, 39.81], [-10.11, 0.29, 39.91], [-5.96, -1.65, 38.59], [-8.69, -1.66, 38.61], [-1.72, 0.29, 50.67], [-4.51, 0.29, 50.71], [-0.34, 6.1, 49.54], [-3.1, 6.1, 49.54], [-4.52, 0.29, 48.11], [-1.72, 0.29, 48.1], [-3.12, 6.1, 46.73], [-0.32, 6.1, 46.73], [-1.72, 0.29, 45.35], [-4.52, 0.29, 45.35], [-0.32, 6.1, 43.97], [-3.12, 6.1, 43.98], [-4.52, 0.28, 42.58], [-1.72, 0.29, 42.61], [-3.12, 6.11, 41.26], [-0.32, 6.09, 41.26], [-1.72, 0.3, 39.81], [-4.52, 0.28, 39.9], [-0.35, 6.11, 38.61], [-3.08, 6.09, 38.59]], "largest_force_eV_per_A": 0.039}, "notes_on_the_results": {"warnings": ["The Fermi level has reached r²SCAN's own conduction band, whose carriers hold it back, so the barriers are less sure. The edges are read just behind the relaxed atoms.", "A negative barrier's size isn't reliable, since the edges were corrected after the charge had settled, and the k-mesh misses the band's extremum. It means that there is little or no barrier, and that the other is about the gap."]}, "run_times": ["structure search with the learned potential PET-MAD and D3 (155 atoms): 170 s on 16 vCPUs (AMD EPYC).", "r²SCAN+rVV10 potentials and edges of a bulk crystal in our DFT code (5 atoms): 5 s on 16 vCPUs (AMD EPYC).", "HSE06 band edges of a bulk crystal in our DFT code (5 atoms): 9 s on 16 vCPUs (AMD EPYC).", "r²SCAN+rVV10 relaxation of a slab in our DFT code, 5 runs (75 to 155 atoms): 62 to 2,293 s each on 16 vCPUs (Intel Xeon).", "r²SCAN+rVV10 single point of a slab in our DFT code, 2 runs (155 atoms): 628 to 640 s each on 60 vCPUs (Intel Xeon).", "r²SCAN+rVV10 single point of a slab in our DFT code, 3 runs (75 to 80 atoms): 54 to 213 s each on 16 vCPUs (Intel Xeon)."]}